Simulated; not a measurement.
{"material": "P3₁21 GeO₂(10-10) on Fd-3m ZnCr₂O₄(111)", "family": "junctions of semiconductors and insulators", "design": {"substrate": "ZnCr2O4", "film": "GeO2 P3_121", "fit": 1}, "method": "One abrupt interface between two stoichiometric slabs in vacuum, at 0 K, with the film strained to the substrate. Indices are on the axes of each space group's standard setting. Each crystal was relaxed beforehand in r²SCAN+rVV10 in VASP. The learned potential PET-MAD ranked its faces and endings, and with D3 chose the arrangement, and but for magnetic metals and some other magnets set the film's thinning and inner displacements and each slab's far face, which DFT holds as they are. r²SCAN+rVV10 in our DFT code (PAW, 480 eV, dipole correction) relaxed up to 6 Å on each side of the interface, and the same atoms of each slab alone, for up to three pairs of endings. The values are those of the pair with the highest work of separation less the cost of its two cuts, which is the potential's less what the bare slabs gain in DFT. Band edges are those of the unstrained bulk crystals in HSE06, plus any spin–orbit shift from r²SCAN in VASP, lined up by the atoms' potentials in each slab's middle, and followed to the interface along any field there.", "check_against_measurements": {"summary": "The valence offsets were compared with published measurements on 103 pairs, whatever face was measured, and the conduction offsets on 40, many of them derived from measured gaps. They were 0.91 and 0.93 eV off (root mean square). Half of the valence offsets were within 0.38 eV, but 19 missed by over 1 eV, and the worst by 3.9 eV. Sorted afterwards, those with a face that is said to be made neutral by a partly filled plane, or with a warning of a field, did no better than predicting no change, and those with a gap of over 6 eV were about 1.2 eV off. The work and the dipole are unchecked. About a fifth of the library was added after this comparison: most of its magnets, ordered alloys and semimetals, every crystal of over 24 atoms, and those with Pr, Nd or a noble gas.", "properties": {"valence offset": {"bar": "missed, with a mean error in a change of 0.92 eV, against a bar of 0.35 and 1.76 for predicting no change", "least_change_taken_as_resolved": "0.95 eV"}, "conduction offset": {"bar": "missed, with a mean error in a change of 0.70 eV, against a bar of 0.35 and 1.42 for predicting no change", "least_change_taken_as_resolved": "0.95 eV"}}}, "warnings": ["HSE06 can miss a magnet's gap by over 1 eV. It makes those of iron(III)'s and chromium(III)'s oxides too wide, and those of manganese(II)'s compounds too narrow.", "Nothing tests how far the two crystals would react in time, or whether this interface could be grown. Other faces, endings or oxygen contents can give very different values."], "caution": "Some of these results are doubtful; see the notes after them.", "substrate": {"formula": "ZnCr2O4", "space_group": "Fd-3m", "lattice_lengths_A": [8.343, 8.343, 8.243], "face": "(111)", "cells_in_the_ending": 2, "outer_planes_before_relaxing": "O, Cr at 1.2 Å, Zn₂ at 1.8 Å, O₇ at 2.5 Å", "on_the_relaxed_bare_face": "each element's outermost atom lies at a depth of 0.0 Å for O, 1.1 Å for Cr and 1.3 Å for Zn", "space_group_note": "The group is that without the spins. The cell was relaxed in a magnetic order of lower symmetry.", "hse06_gap_eV": 4.26, "r2scan_rvv10_gap_without_spin_orbit_coupling_eV": 2.34, "spin_orbit_coupling_included": false, "bare_ionisation_energy_eV": 7.04, "bare_electron_affinity_eV": 2.78}, "film": {"formula": "GeO2", "space_group": "P3_121", "lattice_lengths_A": [4.927, 4.927, 5.651], "face": "(10-10)", "cells_in_the_ending": 1, "outer_planes_before_relaxing": "O, GeO at 0.5 Å, GeO at 1.2 Å, O at 1.6 Å", "on_the_relaxed_bare_face": "each element's outermost atom lies at a depth of 0.0 Å for O and 0.9 Å for Ge", "note": "The lattice lengths are the unstrained crystal's, and the bare levels the strained film's.", "hse06_gap_eV": 5.43, "r2scan_rvv10_gap_without_spin_orbit_coupling_eV": 4.14, "spin_orbit_coupling_included": true, "bare_ionisation_energy_eV": 9.45, "bare_electron_affinity_eV": 4.02}, "fit": "2 cells of GeO₂(10-10) on 2 of ZnCr₂O₄(111), with [0001] along [10-1], in 59.8 Å² and 202 atoms; the film is strained by +4.0% and +3.2% in the plane and −2.2% along its normal", "values": {"valence_offset_eV": -3.28, "conduction_offset_eV": -2.1, "work_of_separation_J_per_m2": 1.5, "shortest_distance_across_A": 1.8, "interface_dipole_eV": -0.86, "alignment": "staggered (type II), with the lower conduction edge in GeO₂ and the higher valence edge in ZnCr₂O₄"}, "standard_errors": {}, "definitions": {"valence_offset_eV": "The film's valence edge less the substrate's.", "conduction_offset_eV": "The film's conduction edge less the substrate's.", "work_of_separation_J_per_m2": "The energy to part the interface into two relaxed slabs, with the film still strained.", "shortest_distance_across_A": "The shortest distance between an atom of the substrate and one of the film.", "interface_dipole_eV": "How far joining raises the film's levels against the substrate's, from where a common vacuum level puts them."}, "search": ["the learned potential PET-MAD, with D3's dispersion, relaxed 64 placings of 4 pairs of endings, and has a work of separation of 1.70 J/m² for this one", "ZnCr₂O₄(111) is made neutral by a partly filled outer plane, and ends, before relaxing and in 2 cells of its face, in O, Cr at 1.2 Å, Zn₂ at 1.8 Å, O₇ at 2.5 Å", "GeO₂ ends, before relaxing and in one cell of its face, in O, GeO at 0.5 Å, GeO at 1.2 Å, O at 1.6 Å", "GeO₂ is chiral, and the search may have laid it in either hand", "the potential has no spin, and was given Ga in place of Cr"], "other_endings": ["in the same DFT with ZnCr₂O₄ ending in O, Cr at 1.3 Å, Zn₂ at 1.9 Å, O₇ at 2.5 Å, which ranks 0.08 J/m² behind: valence offset −1.35 eV, conduction offset −0.17 eV, dipole +1.26 eV and work of separation 1.46 J/m², with a bare ionisation energy of 6.85 eV for ZnCr₂O₄ and Ge–O nearest across (its joined cell's furthest atom, of O, moved 2.68 Å; less sure, for a field in a slab, next to no gap in the joined cell, a rearranged joined cell and a rearranged bare slab)", "in the same DFT with ZnCr₂O₄ ending in O, Cr at 1.3 Å, Zn₂ at 1.9 Å, O₇ at 2.5 Å and GeO₂ ending in O, Ge at 0.4 Å, O at 0.7 Å, O at 1.7 Å, which ranks 1.11 J/m² behind: valence offset −2.87 eV, conduction offset −1.69 eV, dipole −0.07 eV and work of separation 0.79 J/m², with a bare ionisation energy of 6.85 eV for ZnCr₂O₄, a bare ionisation energy of 9.64 eV for GeO₂ and Ge–O nearest across (its joined cell's furthest atom, of Ge, moved 1.58 Å; less sure, for states deep in a bare slab's gap, a rearranged joined cell and a rearranged bare slab)"], "bonding": "shortest distance across 1.80 Å (Ge–O, the film's atom first); contacts within 1.17 times their covalent radii and 0.7 Å of both atoms' shortest: Ge–O 1.7 per nm² at 1.80 Å, O–Zn 3.3 per nm² at 1.88–2.12 Å, O–Cr 3.3 per nm² at 1.91–2.30 Å", "magnetism": ["bulk ZnCr₂O₄ is antiferromagnetic, with 2.8 µB on Cr, which came lowest from 2 collinear starts in VASP's r²SCAN before it was relaxed, by 16 meV for each magnetic atom; longer and non-collinear orders weren't tried, and the real crystal's may differ", "in our DFT code's spheres, which differ from VASP's, its magnetic atoms nearest the interface have 2.3 µB on Cr, against 2.1 µB on Cr at the bare face; inside the slab they have 2.4 µB on Cr", "ZnCr₂O₄'s cells are counted as magnetic ones, and its slab's moments needn't cancel", "ZnCr₂O₄'s edges leave out spin–orbit coupling", "with spins started as in the bulk, the joined cell has −0.7 µB, and its parts 0.0"], "moments_of_the_structures_atoms_bohr_magnetons": [0.04, -2.12, -0.01, 0.0, -0.02, -0.05, -0.0, 0.02, 0.01, 0.01, 0.0, 2.3, 2.36, -2.36, 2.32, 2.27, -2.22, 0.0, -0.0, 0.01, 0.01, -0.0, -0.01, 0.0, -0.02, -0.0, -0.0, -2.39, -2.38, -0.0, -0.0, -0.01, -0.01, -0.01, -0.01, 0.01, 0.01, 0.01, 0.01, 2.4, 2.4, -2.4, 2.4, 2.4, -2.4, 0.01, 0.01, 0.01, 0.01, -0.01, -0.01, -0.01, -0.01, -0.0, -0.0, -2.4, -2.4, 0.0, 0.0, -0.01, -0.01, -0.01, -0.01, 0.01, 0.01, 0.01, 0.01, 2.4, 2.4, -2.4, 2.4, 2.4, -2.4, 0.01, 0.01, 0.01, 0.01, -0.01, -0.01, -0.01, -0.01, 0.0, 0.0, -2.39, -2.39, -0.0, -0.0, -0.0, -0.0, -0.01, -0.02, 0.01, -0.0, 0.02, 0.01, 2.04, 2.24, -2.28, 2.36, 2.34, -2.36, 0.01, 0.02, -0.05, -0.01, -0.03, -0.02, -0.0, -0.0, 0.0, -2.32, -0.0, -0.0, -0.0, -0.0, -0.0, -0.0, -0.0, -0.0, -0.0, -0.0, -0.0, -0.0, -0.0, -0.0, -0.0, -0.0, -0.0, -0.0, -0.0, -0.0, -0.0, -0.0, -0.0, -0.0, -0.0, -0.0, -0.0, -0.0, -0.0, -0.0, -0.0, -0.0, -0.0, -0.0, -0.0, -0.0, -0.0, -0.0, -0.0, -0.01, -0.0, -0.0, -0.0, -0.0, -0.0, -0.02, -0.0, -0.0, -0.0, -0.0, -0.0, -0.0, -0.0, -0.0, -0.0, -0.0, -0.0, -0.0, -0.0, -0.0, -0.0, -0.0, -0.0, -0.0, -0.0, -0.0, -0.0, -0.0, -0.0, -0.0, -0.0, -0.0, -0.0, -0.0, -0.0, -0.0, -0.0, -0.0, -0.0, -0.0, -0.0, -0.01, -0.0, -0.01, -0.0, -0.01, -0.01, -0.0, -0.01, -0.0, -0.0], "structure": {"cell_A": [[5.864, 0.0, 0.0], [-0.07, 10.197, 0.0], [0.0, 0.0, 56.0]], "symbols": "O Cr Zn Zn O O O O O O O Cr Cr Cr Cr Cr Cr O O O O O O O O Zn Zn Cr Cr Zn Zn O O O O O O O O Cr Cr Cr Cr Cr Cr O O O O O O O O Zn Zn Cr Cr Zn Zn O O O O O O O O Cr Cr Cr Cr Cr Cr O O O O O O O O Zn Zn Cr Cr Zn Zn O O O O O O O O Cr Cr Cr Cr Cr Cr O O O O O O O Zn Zn Cr O O Ge O O O Ge Ge O O O Ge O O O Ge Ge O O O Ge O O O Ge Ge O O O Ge O O O Ge Ge O O O Ge O O O Ge Ge O O O Ge O O O Ge Ge O O O Ge O O O Ge Ge O O O Ge O O O Ge Ge O O O Ge O O O Ge Ge O O O Ge O O O Ge Ge O O", "substrate_atoms": 112, "positions_from_the_learned_potential_A": [[0.06, 9.34, 7.58], [4.68, 9.46, 8.83], [1.47, 9.62, 8.76], [4.53, 6.02, 9.76], [4.5, 7.9, 10.01], [3.11, 10.09, 9.6], [0.24, 5.1, 10.09], [0.04, 0.06, 10.16], [2.95, 5.1, 10.08], [1.54, 7.86, 10.13], [4.55, 2.71, 10.23], [1.59, 6.08, 10.96], [0.09, 8.62, 11.25], [3.0, 8.61, 11.14], [4.62, 1.05, 11.18], [3.17, 3.62, 11.22], [0.03, 3.64, 11.25], [4.4, 9.5, 12.17], [1.6, 4.24, 12.15], [0.22, 6.99, 12.31], [3.19, 1.89, 12.26], [1.57, 9.31, 12.36], [2.88, 6.98, 12.29], [4.51, 4.25, 12.47], [0.03, 1.94, 12.37], [4.48, 6.14, 13.01], [1.62, 0.97, 12.97], [1.56, 7.72, 13.56], [4.51, 2.63, 13.61], [4.46, 9.43, 14.16], [1.57, 4.32, 14.14], [1.53, 6.17, 14.83], [0.19, 8.48, 14.83], [4.5, 1.08, 14.83], [3.16, 3.38, 14.83], [2.88, 8.5, 14.85], [-0.02, 3.4, 14.85], [4.47, 6.01, 14.94], [1.57, 0.91, 14.94], [4.49, 4.32, 15.98], [3.0, 6.87, 15.98], [0.07, 6.87, 15.98], [1.52, 9.42, 15.98], [0.11, 1.77, 15.98], [3.04, 1.77, 15.98], [1.54, 7.72, 17.02], [4.5, 2.62, 17.02], [3.12, 5.23, 17.11], [0.23, 0.13, 17.11], [4.47, 7.56, 17.14], [5.81, 5.25, 17.14], [1.57, 2.46, 17.14], [2.91, 0.15, 17.14], [1.54, 4.31, 17.78], [4.43, 9.41, 17.78], [4.45, 6.0, 18.38], [1.55, 0.9, 18.38], [1.5, 7.7, 18.98], [4.47, 2.6, 18.98], [4.43, 4.45, 19.62], [3.09, 6.75, 19.62], [1.46, 9.55, 19.62], [0.19, 1.66, 19.62], [5.78, 6.77, 19.65], [2.88, 1.68, 19.65], [1.5, 4.29, 19.74], [4.4, 9.38, 19.74], [1.52, 2.59, 20.78], [0.04, 5.14, 20.78], [2.97, 5.14, 20.78], [4.42, 7.69, 20.78], [3.0, 0.04, 20.78], [0.07, 0.04, 20.78], [4.43, 5.99, 21.82], [1.54, 0.89, 21.82], [0.16, 3.5, 21.91], [3.05, 8.6, 21.91], [1.5, 5.83, 21.94], [2.84, 3.52, 21.94], [4.47, 0.73, 21.94], [5.74, 8.62, 21.94], [4.44, 2.59, 22.65], [1.47, 7.68, 22.62], [1.49, 4.27, 23.17], [4.39, 9.39, 23.21], [4.41, 5.93, 23.78], [1.52, 0.78, 23.79], [1.49, 2.67, 24.28], [0.13, 4.99, 24.43], [4.39, 7.78, 24.41], [3.05, 10.1, 24.45], [2.84, 5.0, 24.45], [5.71, 10.1, 24.45], [4.42, 2.69, 24.62], [1.47, 7.63, 24.61], [4.42, 0.81, 25.84], [2.84, 3.24, 25.56], [0.13, 3.24, 25.56], [1.48, 5.85, 25.55], [-0.05, 8.52, 25.57], [2.95, 8.51, 25.59], [1.49, 4.2, 26.52], [4.38, 9.25, 26.63], [3.01, 1.74, 26.63], [0.1, 6.84, 26.71], [5.82, 1.74, 26.62], [1.45, 9.14, 26.87], [2.81, 6.83, 26.77], [1.48, 0.93, 27.43], [4.41, 6.08, 27.47], [1.43, 7.56, 27.82], [4.45, 4.37, 28.13], [5.09, 6.87, 48.42], [0.65, 2.42, 47.54], [2.13, 7.34, 48.4], [0.2, 4.09, 47.22], [3.35, 5.11, 47.11], [3.55, 6.78, 47.53], [4.58, 4.22, 46.26], [3.85, 7.72, 46.07], [0.94, 6.79, 45.99], [5.03, 4.9, 44.72], [0.56, 5.95, 44.52], [2.03, 5.07, 44.2], [0.08, 7.07, 43.26], [3.14, 7.88, 42.95], [2.59, 4.41, 42.69], [4.49, 6.98, 42.28], [3.91, 5.35, 42.01], [1.16, 4.5, 41.69], [5.02, 7.61, 40.73], [0.62, 3.47, 40.38], [2.01, 7.61, 40.04], [0.1, 4.52, 39.08], [3.16, 5.33, 38.78], [2.58, 6.96, 38.51], [4.5, 4.43, 38.1], [3.9, 7.9, 37.83], [1.14, 7.05, 37.51], [5.04, 5.06, 36.56], [0.6, 6.02, 36.21], [2.03, 5.06, 35.86], [0.08, 7.07, 34.91], [3.14, 7.88, 34.6], [2.59, 4.41, 34.34], [4.47, 6.97, 33.98], [3.94, 5.35, 33.68], [1.26, 4.41, 33.19], [5.02, 7.72, 32.39], [0.72, 3.23, 31.99], [2.1, 7.11, 31.9], [0.16, 4.09, 30.56], [3.15, 4.67, 30.65], [2.52, 6.24, 30.37], [4.48, 3.78, 29.73], [3.88, 7.28, 29.77], [1.19, 6.67, 29.36], [5.12, 1.77, 48.42], [0.61, 7.52, 47.54], [2.17, 2.25, 48.4], [0.16, 9.19, 47.22], [3.38, 0.02, 47.11], [3.59, 1.69, 47.53], [4.55, 9.32, 46.26], [3.89, 2.63, 46.07], [0.98, 1.69, 45.99], [5.0, 9.99, 44.72], [0.6, 0.86, 44.52], [2.0, 10.17, 44.2], [0.11, 1.97, 43.26], [3.18, 2.78, 42.95], [2.56, 9.51, 42.69], [4.52, 1.88, 42.28], [3.95, 0.25, 42.01], [1.12, 9.6, 41.69], [5.06, 2.51, 40.73], [0.59, 8.57, 40.38], [2.05, 2.51, 40.04], [0.06, 9.62, 39.08], [3.19, 0.24, 38.78], [2.61, 1.87, 38.51], [4.47, 9.53, 38.1], [3.93, 2.8, 37.83], [1.18, 1.95, 37.51], [5.01, 10.16, 36.56], [0.64, 0.92, 36.21], [1.99, 10.16, 35.86], [0.11, 1.97, 34.91], [3.18, 2.78, 34.6], [2.56, 9.51, 34.34], [4.51, 1.87, 33.96], [3.98, 0.22, 33.71], [1.17, 9.48, 33.26], [5.05, 2.5, 32.44], [0.89, 8.36, 31.99], [2.01, 2.06, 31.86], [0.13, 9.1, 30.58], [3.08, 9.78, 30.99], [2.64, 1.28, 30.39], [4.32, 8.62, 30.79], [4.09, 2.08, 29.86], [1.39, 1.01, 29.3]], "relaxed_positions_A": [[0.06, 9.34, 7.58], [4.68, 9.46, 8.83], [1.47, 9.62, 8.76], [4.53, 6.02, 9.76], [4.5, 7.9, 10.01], [3.11, 10.09, 9.6], [0.24, 5.1, 10.09], [0.04, 0.06, 10.16], [2.95, 5.1, 10.08], [1.54, 7.86, 10.13], [4.55, 2.71, 10.23], [1.59, 6.08, 10.96], [0.09, 8.62, 11.25], [3.0, 8.61, 11.14], [4.62, 1.05, 11.18], [3.17, 3.62, 11.22], [0.03, 3.64, 11.25], [4.4, 9.5, 12.17], [1.6, 4.24, 12.15], [0.22, 6.99, 12.31], [3.19, 1.89, 12.26], [1.57, 9.31, 12.36], [2.88, 6.98, 12.29], [4.51, 4.25, 12.47], [0.03, 1.94, 12.37], [4.48, 6.14, 13.01], [1.62, 0.97, 12.97], [1.56, 7.72, 13.56], [4.51, 2.63, 13.61], [4.46, 9.43, 14.16], [1.57, 4.32, 14.14], [1.53, 6.17, 14.83], [0.19, 8.48, 14.83], [4.5, 1.08, 14.83], [3.16, 3.38, 14.83], [2.88, 8.5, 14.85], [-0.02, 3.4, 14.85], [4.47, 6.01, 14.94], [1.57, 0.91, 14.94], [4.49, 4.32, 15.98], [3.0, 6.87, 15.98], [0.07, 6.87, 15.98], [1.52, 9.42, 15.98], [0.11, 1.77, 15.98], [3.04, 1.77, 15.98], [1.54, 7.72, 17.02], [4.5, 2.62, 17.02], [3.12, 5.23, 17.11], [0.23, 0.13, 17.11], [4.47, 7.56, 17.14], [5.81, 5.25, 17.14], [1.57, 2.46, 17.14], [2.91, 0.15, 17.14], [1.54, 4.31, 17.78], [4.43, 9.41, 17.78], [4.45, 6.0, 18.38], [1.55, 0.9, 18.38], [1.5, 7.7, 18.98], [4.47, 2.6, 18.98], [4.43, 4.45, 19.62], [3.09, 6.75, 19.62], [1.46, 9.55, 19.62], [0.19, 1.66, 19.62], [5.78, 6.77, 19.65], [2.88, 1.68, 19.65], [1.5, 4.29, 19.74], [4.4, 9.38, 19.74], [1.52, 2.59, 20.78], [0.04, 5.14, 20.78], [2.97, 5.14, 20.78], [4.42, 7.69, 20.78], [3.0, 0.04, 20.78], [0.07, 0.04, 20.78], [4.43, 5.99, 21.82], [1.54, 0.89, 21.82], [0.16, 3.5, 21.91], [3.05, 8.6, 21.91], [1.5, 5.83, 21.94], [2.84, 3.52, 21.94], [4.47, 0.73, 21.94], [5.74, 8.62, 21.94], [4.43, 2.58, 22.64], [1.47, 7.68, 22.59], [1.47, 4.29, 23.19], [4.37, 9.39, 23.17], [4.38, 5.98, 23.77], [1.48, 0.9, 23.79], [1.43, 2.77, 24.45], [0.09, 5.04, 24.45], [4.33, 7.83, 24.41], [3.02, 10.15, 24.39], [2.8, 5.06, 24.49], [5.67, 10.2, 24.44], [4.38, 2.63, 24.6], [1.4, 7.67, 24.54], [4.37, 0.91, 25.66], [2.85, 3.38, 25.64], [0.0, 3.42, 25.69], [1.42, 5.95, 25.57], [-0.09, 8.58, 25.54], [2.88, 8.57, 25.56], [1.47, 4.29, 26.6], [4.34, 9.39, 26.58], [2.95, 1.73, 26.52], [0.04, 6.94, 26.7], [5.71, 1.78, 26.63], [1.4, 9.2, 26.72], [2.69, 6.94, 26.74], [1.38, 0.88, 27.24], [4.33, 6.08, 27.3], [1.32, 7.66, 27.88], [4.5, 4.13, 27.34], [5.14, 6.66, 47.78], [0.7, 2.2, 46.9], [2.18, 7.13, 47.76], [0.25, 3.87, 46.58], [3.39, 4.9, 46.47], [3.6, 6.57, 46.89], [4.63, 4.01, 45.62], [3.9, 7.51, 45.43], [0.99, 6.57, 45.35], [5.08, 4.68, 44.08], [0.61, 5.74, 43.88], [2.08, 4.86, 43.56], [0.13, 6.86, 42.62], [3.19, 7.67, 42.31], [2.64, 4.2, 42.05], [4.54, 6.76, 41.64], [3.96, 5.13, 41.37], [1.21, 4.29, 41.05], [5.07, 7.4, 40.09], [0.67, 3.26, 39.74], [2.06, 7.39, 39.4], [0.15, 4.31, 38.44], [3.21, 5.12, 38.14], [2.63, 6.75, 37.87], [4.55, 4.21, 37.46], [3.94, 7.68, 37.19], [1.19, 6.84, 36.87], [5.09, 4.85, 35.92], [0.65, 5.81, 35.57], [2.08, 4.84, 35.22], [0.13, 6.86, 34.27], [3.19, 7.67, 33.96], [2.64, 4.2, 33.7], [4.52, 6.76, 33.32], [4.02, 5.11, 33.07], [1.32, 4.2, 32.52], [5.15, 7.49, 31.75], [0.84, 2.92, 31.35], [2.32, 6.78, 31.42], [0.33, 3.67, 29.83], [3.41, 4.28, 30.01], [2.6, 5.8, 29.9], [4.64, 3.4, 28.98], [3.9, 6.91, 29.21], [1.19, 6.14, 29.03], [5.17, 1.56, 47.78], [0.66, 7.3, 46.9], [2.22, 2.03, 47.76], [0.21, 8.97, 46.58], [3.43, -0.2, 46.47], [3.64, 1.47, 46.89], [4.59, 9.11, 45.62], [3.94, 2.41, 45.43], [1.03, 1.47, 45.35], [5.04, 9.78, 44.08], [0.65, 0.64, 43.88], [2.05, 9.96, 43.56], [0.16, 1.76, 42.62], [3.22, 2.57, 42.31], [2.61, 9.3, 42.05], [4.57, 1.67, 41.64], [4.0, 0.04, 41.37], [1.17, 9.38, 41.05], [5.11, 2.3, 40.09], [0.64, 8.36, 39.74], [2.1, 2.3, 39.4], [0.11, 9.41, 38.44], [3.24, 0.02, 38.14], [2.66, 1.65, 37.87], [4.52, 9.31, 37.46], [3.98, 2.58, 37.19], [1.22, 1.74, 36.87], [5.05, 9.94, 35.92], [0.69, 0.71, 35.57], [2.04, 9.94, 35.22], [0.16, 1.76, 34.27], [3.22, 2.57, 33.96], [2.61, 9.3, 33.7], [4.56, 1.66, 33.31], [4.05, -0.0, 33.11], [1.26, 9.24, 32.56], [5.15, 2.22, 31.79], [1.07, 8.02, 31.34], [2.25, 1.86, 31.44], [0.34, 8.57, 29.76], [3.2, 9.47, 30.37], [2.77, 1.03, 29.95], [4.47, 8.31, 30.13], [4.18, 1.73, 29.19], [1.32, 0.89, 29.12]], "largest_force_eV_per_A": 0.053}, "notes_on_the_results": {"warnings": ["The slab of ZnCr₂O₄ carries a field, by which its levels are put 0.18 eV higher at the interface than in its middle. The values are less sure for that.", "Alone, the slab of ZnCr₂O₄ has states deep in its gap, as a face that isn't fully reconstructed does. Its bare levels, the dipole and the work may therefore be far from a real surface's, and so may the line-up where the crystals hardly bond.", "The joined cell has next to no gap in r²SCAN, so the offsets depend on how the states there are filled.", "The joined cell has rearranged, moving an atom of O in ZnCr₂O₄ by 3.9 Å and an atom of Ge in GeO₂ by 1.4 Å, and another search could end elsewhere.", "Alone, the slab of ZnCr₂O₄ has rearranged, moving an atom of O by 2.3 Å. Its bare levels are that slab's, and the work is measured against it.", "Alone, the slab of GeO₂ has rearranged, moving an atom of O by 1.9 Å. Its bare levels are that slab's, and the work is measured against it."]}, "run_times": ["structure search with the learned potential PET-MAD and D3 (202 atoms): 887 s on 16 vCPUs (AMD EPYC).", "r²SCAN+rVV10 potentials and edges of a bulk crystal in our DFT code, 2 runs (9 to 14 atoms): 4 to 23 s each on 16 vCPUs (AMD EPYC).", "HSE06 band edges of a bulk crystal in our DFT code, 2 runs (9 to 14 atoms): 9 to 87 s each on 16 vCPUs (AMD EPYC).", "r²SCAN+rVV10 relaxation of a slab in our DFT code, 7 runs (202 atoms): 1,272 to 4,019 s each on 60 vCPUs (AMD EPYC, Intel Xeon).", "r²SCAN+rVV10 single point of a slab in our DFT code, 3 runs (202 atoms): 250 to 323 s each on 60 vCPUs (AMD EPYC, Intel Xeon).", "r²SCAN+rVV10 relaxation of a slab in our DFT code, 4 runs (90 to 112 atoms): 53 to 1,906 s each on 16 vCPUs (Intel Xeon).", "r²SCAN+rVV10 single point of a slab in our DFT code, 4 runs (90 to 112 atoms): 41 to 193 s each on 16 vCPUs (Intel Xeon)."]}